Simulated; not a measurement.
{"material": "P-3m1 Tm₂O₂S(0001) on Fm-3m HfO₂(111)", "family": "junctions of semiconductors and insulators", "design": {"substrate": "HfO2 Fm-3m", "film": "Tm2O2S", "fit": 1}, "method": "One abrupt interface between two stoichiometric slabs in vacuum, at 0 K, with the film strained to the substrate. Indices are on the axes of each space group's standard setting. Each crystal was relaxed beforehand in r²SCAN+rVV10 in VASP. The learned potential PET-MAD ranked its faces and endings, and with D3 chose the arrangement, and but for magnetic metals and some other magnets set the film's thinning and inner displacements and each slab's far face, which DFT holds as they are. r²SCAN+rVV10 in our DFT code (PAW, 480 eV, dipole correction) relaxed up to 6 Å on each side of the interface, and the same atoms of each slab alone, for up to three pairs of endings. The values are those of the pair with the highest work of separation less the cost of its two cuts, which is the potential's less what the bare slabs gain in DFT. Band edges are those of the unstrained bulk crystals in HSE06, plus any spin–orbit shift from r²SCAN in VASP, lined up by the atoms' potentials in each slab's middle, and followed to the interface along any field there.", "check_against_measurements": {"summary": "The valence offsets were compared with published measurements on 103 pairs, whatever face was measured, and the conduction offsets on 40, many of them derived from measured gaps. They were 0.91 and 0.93 eV off (root mean square). Half of the valence offsets were within 0.38 eV, but 19 missed by over 1 eV, and the worst by 3.9 eV. Sorted afterwards, those with a face that is said to be made neutral by a partly filled plane, or with a warning of a field, did no better than predicting no change, and those with a gap of over 6 eV were about 1.2 eV off. The work and the dipole are unchecked. About a fifth of the library was added after this comparison: most of its magnets, ordered alloys and semimetals, every crystal of over 24 atoms, and those with Pr, Nd or a noble gas.", "properties": {"valence offset": {"bar": "missed, with a mean error in a change of 0.92 eV, against a bar of 0.35 and 1.76 for predicting no change", "least_change_taken_as_resolved": "0.95 eV"}, "conduction offset": {"bar": "missed, with a mean error in a change of 0.70 eV, against a bar of 0.35 and 1.42 for predicting no change", "least_change_taken_as_resolved": "0.95 eV"}}}, "known_limit": "Where our DFT code holds a lanthanide's 4f shell in the core, it uses pslibrary's PAW files with an added f projector. That projector was set by agreement with VASP, so a repeat in VASP isn't wholly independent. Our DFT code often warns that a k-mesh, which is shifted off Γ, lacks the crystal's symmetry. For 107 bulk crystals with that warning, the HSE06 gaps were within 0.1 eV of VASP's. Its effect on the slabs is untested.", "warnings": ["The 4f electrons of Tm are held in the core, as for a trivalent atom, by pslibrary's PAW files with an added f projector that was set by agreement with VASP.", "Nothing tests how far the two crystals would react in time, or whether this interface could be grown. Other faces, endings or oxygen contents can give very different values."], "caution": "Some of these results are doubtful; see the notes after them.", "substrate": {"formula": "HfO2", "space_group": "Fm-3m", "lattice_lengths_A": [5.038, 5.038, 5.038], "face": "(111)", "cells_in_the_ending": 1, "outer_planes_before_relaxing": "O, Hf at 0.7 Å, O at 1.5 Å, O at 2.9 Å", "on_the_relaxed_bare_face": "each element's outermost atom lies at a depth of 0.0 Å for O and 0.8 Å for Hf", "hse06_gap_eV": 5.43, "r2scan_rvv10_gap_without_spin_orbit_coupling_eV": 4.29, "spin_orbit_coupling_included": true, "bare_ionisation_energy_eV": 7.88, "bare_electron_affinity_eV": 2.45}, "film": {"formula": "Tm2O2S", "space_group": "P-3m1", "lattice_lengths_A": [3.705, 3.705, 6.474], "face": "(0001)", "cells_in_the_ending": 1, "outer_planes_before_relaxing": "O, Tm at 0.6 Å, S at 2.4 Å", "on_the_relaxed_bare_face": "each element's outermost atom lies at a depth of 0.0 Å for O, 0.7 Å for Tm and 2.5 Å for S", "note": "The lattice lengths are the unstrained crystal's, and the bare levels the strained film's.", "hse06_gap_eV": 4.13, "r2scan_rvv10_gap_without_spin_orbit_coupling_eV": 3.45, "spin_orbit_coupling_included": true, "bare_ionisation_energy_eV": 6.09, "bare_electron_affinity_eV": 1.96}, "fit": "1 cell of Tm₂O₂S(0001) on 1 of HfO₂(111), with [2-1-10] along [10-1], in 11.0 Å² and 36 atoms; the film is strained by −3.9% and −3.9% in the plane and +3.2% along its normal", "values": {"valence_offset_eV": 0.78, "conduction_offset_eV": -0.52, "work_of_separation_J_per_m2": 2.35, "shortest_distance_across_A": 2.22, "interface_dipole_eV": -1.01, "alignment": "straddling (type I), with the lower conduction edge in Tm₂O₂S and the higher valence edge in Tm₂O₂S"}, "standard_errors": {}, "definitions": {"valence_offset_eV": "The film's valence edge less the substrate's.", "conduction_offset_eV": "The film's conduction edge less the substrate's.", "work_of_separation_J_per_m2": "The energy to part the interface into two relaxed slabs, with the film still strained.", "shortest_distance_across_A": "The shortest distance between an atom of the substrate and one of the film.", "interface_dipole_eV": "How far joining raises the film's levels against the substrate's, from where a common vacuum level puts them."}, "search": ["the learned potential PET-MAD, with D3's dispersion, relaxed 32 placings, and has a work of separation of 2.15 J/m² for this one", "HfO₂ ends, before relaxing and in one cell of its face, in O, Hf at 0.7 Å, O at 1.5 Å, O at 2.9 Å", "Tm₂O₂S ends, before relaxing and in one cell of its face, in O, Tm at 0.6 Å, S at 2.4 Å", "the potential has no spin, and was given Y in place of Tm"], "other_endings": [], "bonding": "shortest distance across 2.22 Å (Tm–O, the film's atom first); contacts within 1.17 times their covalent radii and 0.7 Å of both atoms' shortest: Tm–O 9.1 per nm² at 2.22 Å, O–Hf 9.1 per nm² at 2.30 Å", "structure": {"cell_A": [[3.562, 0.0, 0.0], [-1.781, 3.085, 0.0], [0.0, 0.0, 53.76]], "symbols": "O Hf O O Hf O O Hf O O Hf O O Hf O O Hf O O Hf O O Tm S Tm O O Tm S Tm O O Tm S Tm O", "substrate_atoms": 21, "positions_from_the_learned_potential_A": [[0.0, 2.06, 7.2], [1.78, 3.08, 8.0], [1.78, 1.03, 8.73], [1.78, 3.08, 10.13], [1.78, 1.03, 10.87], [-0.0, 2.06, 11.6], [1.78, 1.03, 13.07], [0.0, 2.06, 13.8], [-0.0, 0.0, 14.52], [0.0, 2.06, 15.98], [-0.0, 0.0, 16.71], [1.78, 1.03, 17.43], [-0.0, 0.0, 18.89], [1.78, 1.03, 19.61], [0.0, 2.06, 20.34], [1.78, 1.03, 21.8], [-0.0, 2.06, 22.53], [0.0, 0.0, 23.26], [0.0, 2.06, 24.7], [0.0, 0.0, 25.43], [1.78, 1.03, 26.14], [1.78, 1.03, 46.56], [0.0, 0.0, 45.87], [0.0, 2.06, 43.93], [1.78, 1.03, 42.02], [0.0, 0.0, 41.34], [1.78, 1.03, 39.66], [0.0, 0.0, 39.04], [0.0, 2.06, 37.16], [1.78, 1.03, 35.28], [0.0, 0.0, 34.66], [1.78, 1.03, 32.9], [0.0, 0.0, 32.25], [0.0, 2.06, 30.33], [1.78, 1.03, 28.41], [0.0, 0.0, 27.73]], "relaxed_positions_A": [[0.0, 2.06, 7.2], [1.78, 3.08, 8.0], [1.78, 1.03, 8.73], [1.78, 3.08, 10.13], [1.78, 1.03, 10.87], [-0.0, 2.06, 11.6], [1.78, 1.03, 13.07], [0.0, 2.06, 13.8], [0.0, 0.0, 14.52], [0.0, 2.06, 15.98], [0.0, 0.0, 16.71], [1.78, 1.03, 17.43], [0.0, 0.0, 18.89], [1.78, 1.03, 19.61], [0.0, 2.06, 20.34], [1.78, 1.03, 21.81], [0.0, 2.06, 22.54], [0.0, 0.0, 23.28], [0.0, 2.06, 24.72], [0.0, 0.0, 25.45], [1.78, 1.03, 26.16], [1.78, 1.03, 46.34], [0.0, 0.0, 45.65], [0.0, 2.06, 43.71], [1.78, 1.03, 41.8], [0.0, 0.0, 41.12], [1.78, 1.03, 39.44], [0.0, 0.0, 38.82], [0.0, 2.06, 36.94], [1.78, 1.03, 35.06], [0.0, 0.0, 34.44], [1.78, 1.03, 32.75], [0.0, 0.0, 32.14], [0.0, 2.06, 30.26], [1.78, 1.03, 28.39], [0.0, 0.0, 27.75]], "largest_force_eV_per_A": 0.049}, "notes_on_the_results": {"warnings": ["The slab of Tm₂O₂S carries a field, by which its levels are put 0.18 eV higher at the interface than in its middle. The values are less sure for that.", "In the slab of Tm₂O₂S, the elements' potentials have shifted from the bulk's by amounts that differ by 0.40 eV, and their mean places its edges."]}, "run_times": ["structure search with the learned potential PET-MAD and D3 (36 atoms): 105 s on 16 vCPUs (AMD EPYC).", "r²SCAN+rVV10 potentials and edges of a bulk crystal in our DFT code, 2 runs (3 to 5 atoms): 7 to 8 s each on 16 vCPUs (Intel Xeon).", "HSE06 band edges of a bulk crystal in our DFT code (3 atoms): 8 s on 16 vCPUs (Intel Xeon).", "HSE06 band edges of a bulk crystal in our DFT code (5 atoms): 21 s on 16 vCPUs (AMD EPYC).", "r²SCAN+rVV10 relaxation of a slab in our DFT code, 3 runs (15 to 36 atoms): 23 to 171 s each on 16 vCPUs (AMD EPYC, Intel Xeon).", "r²SCAN+rVV10 single point of a slab in our DFT code, 3 runs (15 to 36 atoms): 13 to 67 s each on 16 vCPUs (AMD EPYC, Intel Xeon)."]}